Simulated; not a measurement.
{"formula": "SrPd12B6", "space_group": "R-3m", "property": "plasma frequency and Fermi velocity", "method": {"name": "r²SCAN", "program": "The DFT code and BoltzTraP2 26.3.1", "known_error": "In our tests on 28 metals, its plasma frequencies missed the measured ones by 13% in the median and were mostly too high, most of all in the magnets Fe and FeSn, at 1.7 and 2.6 times the measured."}, "notes": ["BoltzTraP2 interpolated the bands from 627 irreducible k-points. The sums over the Fermi surface are at 300 K, without spin–orbit coupling. The plasma frequency is Drude's, unscreened. All electrons are taken to have one mean free path λ, which isn't calculated. Correlations that make electrons heavier are left out."], "structure": {"cell": {"a": 10.519, "c": 8.08}, "sites": [["Sr", "3a", 0, 0, 0], ["Pd", "18g", 0.3703, 0, 0.5], ["Pd", "18h", 0.0905, 0.9095, 0.3669], ["B", "18h", 0.1369, 0.8631, 0.6312]], "relaxed_in": "r²SCAN", "starting_structure": "a guess, made by putting other elements into another crystal's structure, and relaxing or resizing it with learned potentials"}, "values": {"plasma_frequency_eV": 3.42, "rms_fermi_velocity_1e5_m_per_s": 4.25, "resistivity_times_mean_free_path_1e-16_ohm_m2": 18.4, "lowest_plasma_frequency_eV": 3.41, "highest_plasma_frequency_eV": 3.43, "resistivity_times_mean_free_path_along_best_axis_1e-16_ohm_m2": 17.6, "resistivity_times_mean_free_path_along_worst_axis_1e-16_ohm_m2": 18.8}, "ground_state": {"method": "r²SCAN", "program": "dft", "energy_above_hull_meV_per_atom": 81, "magnetic_order": "none"}, "notes_on_the_results": {"notes": ["The plasma frequency is 3.43 eV in the ab plane and 3.41 along c, with a root mean square of 3.42. On their own k-mesh, these sums have 0.34 states per eV and atom at the Fermi level.", "The resistivity times λ is 18.8 × 10⁻¹⁶ Ω m² in the ab plane and 17.6 along c, with a harmonic mean of 18.4."]}, "run_times": {"this_property": ["r²SCAN single point with band energies, 7 runs (19 atoms, 176 k-points): from 12 s (bands at 44 k-points) to 98 s (bands at 627 k-points) on 16 vCPUs (Intel Xeon), summing to 6.0 min.", "BoltzTraP2, band interpolation and Boltzmann transport, 4 runs (19 atoms, 6 bands): from 2 s (44 irreducible k-points) to 4 s (627 irreducible k-points) on 4 vCPUs (AMD EPYC), summing to 12 s.", "Together these used 97 vCPU-minutes."]}}